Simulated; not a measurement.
{"series": "Adsorption of Ru(EtCp)2 on β-Ga₂O₃(010)", "what_changes": "how the surface is ended", "about": "These values are gathered from the members' own records, and the series may have further members that aren't given here. A pair of members is compared in the methods that have both. The methods disagree on it if two put it in opposite orders, each by more than any stated margin, and it's otherwise too close to tell if one is within that margin. Signs are counted likewise. A percentage is null where the mean size is within the margin. Agreement between methods doesn't show that they're right.", "quantities": [{"quantity": "adsorption energy, in eV", "methods_and_checks": ["Plane-wave PAW DFT, with one adsorbate in a periodic slab's cell. A learned potential proposed the poses, r²SCAN+rVV10 relaxed the best, and the other functionals took its lowest structure, which they relaxed again on metals and left as it was elsewhere, so another form may be lower in them. Each value is for the lowest structure found in which the adsorbate stays whole, counted from the clean slab and the free adsorbate, and is negative for binding. A member that reacted in every start, or in effect in its lowest structure, is missing. Reactions weren't searched for and no barrier was calculated, so a member with no remark on a lower product may be only metastable too. Members can also differ in their cell, as each one's coverage shows, and unlike surfaces in their slab's thickness and in how fully they're ended."], "members": [{"member": "bare β-Ga₂O₃(010)", "note": "0.7 per nm²; C bonded to the surface's Ga at 2.21 Å; counted from a metastable form of the clean slab; its class is unchecked against measurements", "r²SCAN+rVV10": -1.67, "rev-vdW-DF2": -1.31, "RPBE-D3": -1.2, "HSE06-D3": -1.63, "ωB97M-V": -1.6}, {"member": "fluorinated β-Ga₂O₃(010), with 2.9 terminal F and 8.7 bridging F per nm²", "note": "0.7 per nm²; Ru bonded to the surface's Ga at 2.61 Å, with 2 Ga–F bonds of the slab opened; counted from a metastable form of the clean slab; its class is unchecked against measurements", "r²SCAN+rVV10": -1.9, "rev-vdW-DF2": -1.61, "RPBE-D3": -1.55, "HSE06-D3": -1.8, "ωB97M-V": -1.79}, {"member": "hydroxylated β-Ga₂O₃(010), with 5.8 terminal OH and 5.8 bridging OH per nm²", "note": "0.7 per nm²; no bond to the surface; counted from a metastable form of the clean slab; its class is unchecked against measurements", "r²SCAN+rVV10": -1.08, "rev-vdW-DF2": -0.87, "RPBE-D3": -0.95, "HSE06-D3": -1.07, "ωB97M-V": -1.13}], "agreement": {"margin": 0.05, "all methods": {"on_each_member's_sign": {"agree": 3, "disagree": 0}, "on_each_pair's_order": {"agree": 3, "disagree": 0}}, "rev-vdW-DF2 against r²SCAN+rVV10": {"on_each_member's_sign": {"agree": 3, "disagree": 0}, "on_each_pair's_order": {"agree": 3, "disagree": 0}, "mean_difference": 0.287, "mean_absolute_difference_as_percent_of_the_mean_size": 18.5, "mean_absolute_difference_in_changes_between_members_as_percent_of_their_mean_size": 18.3}, "RPBE-D3 against r²SCAN+rVV10": {"on_each_member's_sign": {"agree": 3, "disagree": 0}, "on_each_pair's_order": {"agree": 3, "disagree": 0}, "mean_difference": 0.317, "mean_absolute_difference_as_percent_of_the_mean_size": 20.4, "mean_absolute_difference_in_changes_between_members_as_percent_of_their_mean_size": 41.5}, "HSE06-D3 against r²SCAN+rVV10": {"on_each_member's_sign": {"agree": 3, "disagree": 0}, "on_each_pair's_order": {"agree": 3, "disagree": 0}, "mean_difference": 0.05, "mean_absolute_difference_as_percent_of_the_mean_size": 3.2, "mean_absolute_difference_in_changes_between_members_as_percent_of_their_mean_size": 11.0}, "ωB97M-V against r²SCAN+rVV10": {"on_each_member's_sign": {"agree": 3, "disagree": 0}, "on_each_pair's_order": {"agree": 3, "disagree": 0}, "mean_difference": 0.0433, "mean_absolute_difference_as_percent_of_the_mean_size": 4.9, "mean_absolute_difference_in_changes_between_members_as_percent_of_their_mean_size": 19.5}}}]}